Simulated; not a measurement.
{"series": "Interstitials diffusing along the coincidence interface of Al3Sc(111) with Ta-terminated WC-type TaN(0001)", "what_changes": "the moving element", "about": "These values are gathered from the members' own records, and the series may have further members that aren't given here. A pair of members is compared in the methods that have both. The methods disagree on it if two put it in opposite orders, each by more than any stated margin, and it's otherwise too close to tell if one is within that margin. Signs are counted likewise. A percentage is null where the mean size is within the margin. Agreement between methods doesn't show that they're right.", "quantities": [{"quantity": "migration barrier in the easiest direction, in eV", "methods_and_checks": ["r²SCAN forms and saddles in the DFT code, from a learned potential's search, with the other methods as single points on those structures, scaled to their own lattices. They're at 0 K, with one defect in a small periodic cell. Each migration barrier counts from the lowest state in its own cell, so an interface that binds the mover can have a higher one than the crystal and still carry more. A migration barrier leaves out the cost of forming the defect. Antisites weren't sought beside a guest, while one of the host's own defects stands for any small group that was found with that atom less or more. Guests weren't tried inside the liner or cap. This sort missed its lab check, of activation energies along wires' interfaces. Differences between liners or caps were off by 0.39 eV, or 128% of their measured size. Real liners and caps are often amorphous, and ours are crystals."], "members": [{"member": "B as an interstitial", "r²SCAN": 1.94, "PBEsol": 1.9, "RPBE": 1.71}, {"member": "C as an interstitial", "r²SCAN": 1.9, "PBEsol": 1.94, "RPBE": 1.75}, {"member": "N as an interstitial", "r²SCAN": 1.32, "PBEsol": 1.55, "RPBE": 1.13}, {"member": "O as an interstitial", "r²SCAN": 0.62, "PBEsol": 0.46, "RPBE": 0.48}, {"member": "F as an interstitial", "r²SCAN": 0.56, "PBEsol": 0.49, "RPBE": 0.48}, {"member": "the Al interstitial", "r²SCAN": 0.35, "PBEsol": 0.32, "RPBE": 0.3}, {"member": "the Sc interstitial", "note": "At the interface its lowest form is Sc on Al and what that has displaced, which in r²SCAN is 0.09 eV under the lowest listed one with no antisite. In the perfect crystal its lowest form is Sc on Al and what that has displaced, which in r²SCAN is 0.26 eV under the lowest listed one with no antisite. For the Sc interstitial, at the interface: its lowest form has an atom on another element's site, and might come apart. For the Sc interstitial, at the interface: its route along [10-1] passes a form with an atom on another element's site, and such routes weren't sought systematically. For the Sc interstitial, at the interface: its highest hop along [10-1] moves 4 atoms at once, by 7.6 Å in all, in a cell only 10.0 Å wide, so its barrier may depend on that width.", "r²SCAN": 1.23, "PBEsol": 1.14, "RPBE": 1.17}], "agreement": {"margin": 0.05, "all methods": {"on_each_member's_sign": {"agree": 7, "disagree": 0}, "on_each_pair's_order": {"agree": 18, "disagree": 0, "too_close_to_tell": 3}}, "PBEsol against r²SCAN": {"on_each_member's_sign": {"agree": 7, "disagree": 0}, "on_each_pair's_order": {"agree": 19, "disagree": 0, "too_close_to_tell": 2}, "mean_difference": -0.0171, "mean_absolute_difference_as_percent_of_the_mean_size": 8.3, "mean_absolute_difference_in_changes_between_members_as_percent_of_their_mean_size": 18.0}, "RPBE against r²SCAN": {"on_each_member's_sign": {"agree": 7, "disagree": 0}, "on_each_pair's_order": {"agree": 18, "disagree": 0, "too_close_to_tell": 3}, "mean_difference": -0.129, "mean_absolute_difference_as_percent_of_the_mean_size": 11.4, "mean_absolute_difference_in_changes_between_members_as_percent_of_their_mean_size": 10.7}}}, {"quantity": "segregation energy of the lowest state, in eV (negative where it's bound)", "methods_and_checks": ["r²SCAN forms and saddles in the DFT code, from a learned potential's search, with the other methods as single points on those structures, scaled to their own lattices. They're at 0 K, with one defect in a small periodic cell. Each migration barrier counts from the lowest state in its own cell, so an interface that binds the mover can have a higher one than the crystal and still carry more. A migration barrier leaves out the cost of forming the defect. Antisites weren't sought beside a guest, while one of the host's own defects stands for any small group that was found with that atom less or more. Guests weren't tried inside the liner or cap. This sort missed its lab check, of activation energies along wires' interfaces. Differences between liners or caps were off by 0.39 eV, or 128% of their measured size. Real liners and caps are often amorphous, and ours are crystals."], "members": [{"member": "B as an interstitial", "r²SCAN": -0.92, "PBEsol": -0.91, "RPBE": -0.76}, {"member": "C as an interstitial", "r²SCAN": -0.63, "PBEsol": -0.72, "RPBE": -0.61}, {"member": "N as an interstitial", "r²SCAN": -0.4, "PBEsol": -0.52, "RPBE": -0.35}, {"member": "O as an interstitial", "r²SCAN": -0.22, "PBEsol": -0.18, "RPBE": -0.11}, {"member": "F as an interstitial", "r²SCAN": -0.28, "PBEsol": -0.23, "RPBE": -0.24}, {"member": "the Al interstitial", "r²SCAN": -1.05, "PBEsol": -0.98, "RPBE": -0.94}, {"member": "the Sc interstitial", "note": "At the interface its lowest form is Sc on Al and what that has displaced, which in r²SCAN is 0.09 eV under the lowest listed one with no antisite. In the perfect crystal its lowest form is Sc on Al and what that has displaced, which in r²SCAN is 0.26 eV under the lowest listed one with no antisite. For the Sc interstitial, at the interface: its lowest form has an atom on another element's site, and might come apart. For the Sc interstitial, at the interface: its route along [10-1] passes a form with an atom on another element's site, and such routes weren't sought systematically. For the Sc interstitial, at the interface: its highest hop along [10-1] moves 4 atoms at once, by 7.6 Å in all, in a cell only 10.0 Å wide, so its barrier may depend on that width. For the Sc interstitial, in the perfect crystal: its lowest form has an atom on another element's site, and might come apart. For the Sc interstitial, in the perfect crystal: its route in any direction passes a form with an atom on another element's site, and such routes weren't sought systematically.", "r²SCAN": -0.6, "PBEsol": -0.54, "RPBE": -0.52}], "agreement": {"margin": 0.05, "all methods": {"on_each_member's_sign": {"agree": 7, "disagree": 0}, "on_each_pair's_order": {"agree": 18, "disagree": 0, "too_close_to_tell": 3}}, "PBEsol against r²SCAN": {"on_each_member's_sign": {"agree": 7, "disagree": 0}, "on_each_pair's_order": {"agree": 18, "disagree": 0, "too_close_to_tell": 3}, "mean_difference": 0.00286, "mean_absolute_difference_as_percent_of_the_mean_size": 10.7, "mean_absolute_difference_in_changes_between_members_as_percent_of_their_mean_size": 22.8}, "RPBE against r²SCAN": {"on_each_member's_sign": {"agree": 7, "disagree": 0}, "on_each_pair's_order": {"agree": 20, "disagree": 0, "too_close_to_tell": 1}, "mean_difference": 0.0814, "mean_absolute_difference_as_percent_of_the_mean_size": 13.9, "mean_absolute_difference_in_changes_between_members_as_percent_of_their_mean_size": 15.5}}}, {"quantity": "migration barrier in the easiest direction less the perfect crystal's, in eV", "methods_and_checks": ["r²SCAN forms and saddles in the DFT code, from a learned potential's search, with the other methods as single points on those structures, scaled to their own lattices. They're at 0 K, with one defect in a small periodic cell. Each migration barrier counts from the lowest state in its own cell, so an interface that binds the mover can have a higher one than the crystal and still carry more. A migration barrier leaves out the cost of forming the defect. Antisites weren't sought beside a guest, while one of the host's own defects stands for any small group that was found with that atom less or more. Guests weren't tried inside the liner or cap. This sort missed its lab check, of activation energies along wires' interfaces. Differences between liners or caps were off by 0.39 eV, or 128% of their measured size. Real liners and caps are often amorphous, and ours are crystals."], "members": [{"member": "B as an interstitial", "r²SCAN": 0.21, "PBEsol": 0.27, "RPBE": 0.14}, {"member": "C as an interstitial", "r²SCAN": -0.08, "PBEsol": 0.03, "RPBE": -0.01}, {"member": "N as an interstitial", "r²SCAN": 0.26, "PBEsol": 0.45, "RPBE": 0.23}, {"member": "O as an interstitial", "r²SCAN": 0.03, "PBEsol": 0.04, "RPBE": -0.04}, {"member": "F as an interstitial", "r²SCAN": -0.03, "PBEsol": -0.01, "RPBE": -0.01}, {"member": "the Al interstitial", "r²SCAN": 0.28, "PBEsol": 0.28, "RPBE": 0.25}, {"member": "the Sc interstitial", "note": "At the interface its lowest form is Sc on Al and what that has displaced, which in r²SCAN is 0.09 eV under the lowest listed one with no antisite. In the perfect crystal its lowest form is Sc on Al and what that has displaced, which in r²SCAN is 0.26 eV under the lowest listed one with no antisite. For the Sc interstitial, at the interface: its lowest form has an atom on another element's site, and might come apart. For the Sc interstitial, at the interface: its route along [10-1] passes a form with an atom on another element's site, and such routes weren't sought systematically. For the Sc interstitial, at the interface: its highest hop along [10-1] moves 4 atoms at once, by 7.6 Å in all, in a cell only 10.0 Å wide, so its barrier may depend on that width. For the Sc interstitial, in the perfect crystal: its lowest form has an atom on another element's site, and might come apart. For the Sc interstitial, in the perfect crystal: its route in any direction passes a form with an atom on another element's site, and such routes weren't sought systematically.", "r²SCAN": 0.43, "PBEsol": 0.32, "RPBE": 0.38}], "agreement": {"margin": 0.05, "all methods": {"on_each_member's_sign": {"agree": 4, "disagree": 0, "too_close_to_tell": 3}, "on_each_pair's_order": {"agree": 12, "disagree": 1, "too_close_to_tell": 8}}, "PBEsol against r²SCAN": {"on_each_member's_sign": {"agree": 4, "disagree": 0, "too_close_to_tell": 3}, "on_each_pair's_order": {"agree": 12, "disagree": 1, "too_close_to_tell": 8}, "mean_difference": 0.04, "mean_absolute_difference_as_percent_of_the_mean_size": 37.9, "mean_absolute_difference_in_changes_between_members_as_percent_of_their_mean_size": 49.2}, "RPBE against r²SCAN": {"on_each_member's_sign": {"agree": 4, "disagree": 0, "too_close_to_tell": 3}, "on_each_pair's_order": {"agree": 16, "disagree": 0, "too_close_to_tell": 5}, "mean_difference": -0.0229, "mean_absolute_difference_as_percent_of_the_mean_size": 25.8, "mean_absolute_difference_in_changes_between_members_as_percent_of_their_mean_size": 26.1}}}, {"quantity": "activation energy of that mover's dilute flux in the easiest direction less the perfect crystal's, in eV (with the segregation energy counted)", "methods_and_checks": ["r²SCAN forms and saddles in the DFT code, from a learned potential's search, with the other methods as single points on those structures, scaled to their own lattices. They're at 0 K, with one defect in a small periodic cell. Each migration barrier counts from the lowest state in its own cell, so an interface that binds the mover can have a higher one than the crystal and still carry more. A migration barrier leaves out the cost of forming the defect. Antisites weren't sought beside a guest, while one of the host's own defects stands for any small group that was found with that atom less or more. Guests weren't tried inside the liner or cap. This sort missed its lab check, of activation energies along wires' interfaces. Differences between liners or caps were off by 0.39 eV, or 128% of their measured size. Real liners and caps are often amorphous, and ours are crystals."], "members": [{"member": "B as an interstitial", "r²SCAN": -0.72, "PBEsol": -0.64, "RPBE": -0.62}, {"member": "C as an interstitial", "r²SCAN": -0.71, "PBEsol": -0.69, "RPBE": -0.61}, {"member": "N as an interstitial", "r²SCAN": -0.14, "PBEsol": -0.07, "RPBE": -0.12}, {"member": "O as an interstitial", "r²SCAN": -0.19, "PBEsol": -0.15, "RPBE": -0.15}, {"member": "F as an interstitial", "r²SCAN": -0.31, "PBEsol": -0.24, "RPBE": -0.25}, {"member": "the Al interstitial", "r²SCAN": -0.77, "PBEsol": -0.7, "RPBE": -0.7}, {"member": "the Sc interstitial", "note": "At the interface its lowest form is Sc on Al and what that has displaced, which in r²SCAN is 0.09 eV under the lowest listed one with no antisite. In the perfect crystal its lowest form is Sc on Al and what that has displaced, which in r²SCAN is 0.26 eV under the lowest listed one with no antisite. For the Sc interstitial, at the interface: its lowest form has an atom on another element's site, and might come apart. For the Sc interstitial, at the interface: its route along [10-1] passes a form with an atom on another element's site, and such routes weren't sought systematically. For the Sc interstitial, at the interface: its highest hop along [10-1] moves 4 atoms at once, by 7.6 Å in all, in a cell only 10.0 Å wide, so its barrier may depend on that width. For the Sc interstitial, in the perfect crystal: its lowest form has an atom on another element's site, and might come apart. For the Sc interstitial, in the perfect crystal: its route in any direction passes a form with an atom on another element's site, and such routes weren't sought systematically.", "r²SCAN": -0.17, "PBEsol": -0.22, "RPBE": -0.14}], "agreement": {"margin": 0.05, "all methods": {"on_each_member's_sign": {"agree": 7, "disagree": 0}, "on_each_pair's_order": {"agree": 14, "disagree": 0, "too_close_to_tell": 7}}, "PBEsol against r²SCAN": {"on_each_member's_sign": {"agree": 7, "disagree": 0}, "on_each_pair's_order": {"agree": 14, "disagree": 0, "too_close_to_tell": 7}, "mean_difference": 0.0429, "mean_absolute_difference_as_percent_of_the_mean_size": 13.3, "mean_absolute_difference_in_changes_between_members_as_percent_of_their_mean_size": 14.8}, "RPBE against r²SCAN": {"on_each_member's_sign": {"agree": 7, "disagree": 0}, "on_each_pair's_order": {"agree": 16, "disagree": 0, "too_close_to_tell": 5}, "mean_difference": 0.06, "mean_absolute_difference_as_percent_of_the_mean_size": 14.0, "mean_absolute_difference_in_changes_between_members_as_percent_of_their_mean_size": 11.7}}}]}